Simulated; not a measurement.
{"series": "Adsorption of the hydrides of C, N, O and F on α-cristobalite SiO₂(101) with 4.9 Si–CH₃ per nm², beyond DFT", "what_changes": "the element", "about": "These values are gathered from the members' own records, and the series may have further members that aren't given here. A pair of members is compared in the methods that have both. The methods disagree on it if two put it in opposite orders, each by more than any stated margin, and it's otherwise too close to tell if one is within that margin. Signs are counted likewise. A percentage is null where the mean size is within the margin. Agreement between methods doesn't show that they're right.", "quantities": [{"quantity": "adsorption energy, in eV", "methods_and_checks": ["Plane-wave PAW DFT, with one adsorbate in a periodic slab's cell. A learned potential proposed the poses, r²SCAN+rVV10 relaxed the best, and the other functionals took its lowest structure, which they relaxed again on metals and left as it was elsewhere, so another form may be lower in them. Each value is for the lowest structure found in which the adsorbate stays whole, counted from the clean slab and the free adsorbate, and is negative for binding. A member that reacted in every start, or in effect in its lowest structure, is missing. Reactions weren't searched for and no barrier was calculated, so a member with no remark on a lower product may be only metastable too. Members can also differ in their cell, as each one's coverage shows, and unlike surfaces in their slab's thickness and in how fully they're ended. The methods beyond DFT are single points on r²SCAN+rVV10's structures. The RPA takes the whole slab and PBEsol's orbitals, and rSE adds renormalised single excitations. A CCSD(T)-corrected value is RPA+rSE's on the slab, or failing that r²SCAN+rVV10's, plus CCSD(T)'s difference from it on a capped cluster."], "members": [{"member": "NH3", "note": "0.6 per nm²; no bond to the surface; in r²SCAN+rVV10 its class is unchecked against measurements; in CCSD(T) its class is unchecked against measurements", "CCSD(T)-corrected": -0.22, "RPA+rSE": -0.26, "RPA": -0.16, "r²SCAN+rVV10": -0.27, "rev-vdW-DF2": -0.21, "RPBE-D3": -0.27, "HSE06-D3": -0.24, "ωB97M-V": -0.28}, {"member": "H2O", "note": "0.6 per nm²; hydrogen-bonded; in r²SCAN+rVV10 its class is unchecked against measurements; in CCSD(T) its class is unchecked against measurements", "CCSD(T)-corrected": -0.32, "RPA+rSE": -0.38, "RPA": -0.24, "r²SCAN+rVV10": -0.4, "rev-vdW-DF2": -0.31, "RPBE-D3": -0.34, "HSE06-D3": -0.33, "ωB97M-V": -0.37}, {"member": "HF", "note": "0.6 per nm²; hydrogen-bonded; in r²SCAN+rVV10 its class is unchecked against measurements; in CCSD(T) its class is unchecked against measurements", "CCSD(T)-corrected": -0.37, "RPA+rSE": -0.42, "RPA": -0.31, "r²SCAN+rVV10": -0.47, "rev-vdW-DF2": -0.4, "RPBE-D3": -0.36, "HSE06-D3": -0.38, "ωB97M-V": -0.42}], "agreement": {"margin": 0.05, "all methods": {"on_each_member's_sign": {"agree": 3, "disagree": 0}, "on_each_pair's_order": {"agree": 2, "disagree": 0, "too_close_to_tell": 1}}, "RPA+rSE against CCSD(T)-corrected": {"on_each_member's_sign": {"agree": 3, "disagree": 0}, "on_each_pair's_order": {"agree": 2, "disagree": 0, "too_close_to_tell": 1}, "mean_difference": -0.05, "mean_absolute_difference_as_percent_of_the_mean_size": 16.5, "mean_absolute_difference_in_changes_between_members_as_percent_of_their_mean_size": 13.3}, "RPA against CCSD(T)-corrected": {"on_each_member's_sign": {"agree": 3, "disagree": 0}, "on_each_pair's_order": {"agree": 2, "disagree": 0, "too_close_to_tell": 1}, "mean_difference": 0.0667, "mean_absolute_difference_as_percent_of_the_mean_size": 22.0, "mean_absolute_difference_in_changes_between_members_as_percent_of_their_mean_size": 13.3}, "r²SCAN+rVV10 against CCSD(T)-corrected": {"on_each_member's_sign": {"agree": 3, "disagree": 0}, "on_each_pair's_order": {"agree": 2, "disagree": 0, "too_close_to_tell": 1}, "mean_difference": -0.0767, "mean_absolute_difference_as_percent_of_the_mean_size": 25.3, "mean_absolute_difference_in_changes_between_members_as_percent_of_their_mean_size": 33.3}, "rev-vdW-DF2 against CCSD(T)-corrected": {"on_each_member's_sign": {"agree": 3, "disagree": 0}, "on_each_pair's_order": {"agree": 2, "disagree": 0, "too_close_to_tell": 1}, "mean_difference": -0.00333, "mean_absolute_difference_as_percent_of_the_mean_size": 5.5, "mean_absolute_difference_in_changes_between_members_as_percent_of_their_mean_size": 26.7}, "RPBE-D3 against CCSD(T)-corrected": {"on_each_member's_sign": {"agree": 3, "disagree": 0}, "on_each_pair's_order": {"agree": 2, "disagree": 0, "too_close_to_tell": 1}, "mean_difference": -0.02, "mean_absolute_difference_as_percent_of_the_mean_size": 8.8, "mean_absolute_difference_in_changes_between_members_as_percent_of_their_mean_size": 40.0}, "HSE06-D3 against CCSD(T)-corrected": {"on_each_member's_sign": {"agree": 3, "disagree": 0}, "on_each_pair's_order": {"agree": 2, "disagree": 0, "too_close_to_tell": 1}, "mean_difference": -0.0133, "mean_absolute_difference_as_percent_of_the_mean_size": 4.4, "mean_absolute_difference_in_changes_between_members_as_percent_of_their_mean_size": 6.7}, "ωB97M-V against CCSD(T)-corrected": {"on_each_member's_sign": {"agree": 3, "disagree": 0}, "on_each_pair's_order": {"agree": 2, "disagree": 0, "too_close_to_tell": 1}, "mean_difference": -0.0533, "mean_absolute_difference_as_percent_of_the_mean_size": 17.6, "mean_absolute_difference_in_changes_between_members_as_percent_of_their_mean_size": 6.7}}}]}